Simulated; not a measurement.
{"series": "Adsorption of the hydrogen halides on θ-TaN(0001), with a full layer of NH in the places of the next N", "what_changes": "the halogen", "about": "These values are gathered from the members' own records, and the series may have further members that aren't given here. A pair of members is compared in the methods that have both. The methods disagree on it if two put it in opposite orders, each by more than any stated margin, and it's otherwise too close to tell if one is within that margin. Signs are counted likewise. A percentage is null where the mean size is within the margin. Agreement between methods doesn't show that they're right.", "quantities": [{"quantity": "adsorption energy, in eV", "methods_and_checks": ["Plane-wave PAW DFT, with one adsorbate in a periodic slab's cell. A learned potential proposed the poses, r²SCAN+rVV10 relaxed the best, and the other functionals took its lowest structure, which they relaxed again on metals and left as it was elsewhere, so another form may be lower in them. Each value is for the lowest structure found in which the adsorbate stays whole, counted from the clean slab and the free adsorbate, and is negative for binding. A member that reacted in every start, or in effect in its lowest structure, is missing. Reactions weren't searched for and no barrier was calculated, so a member with no remark on a lower product may be only metastable too. Members can also differ in their cell, as each one's coverage shows, and unlike surfaces in their slab's thickness and in how fully they're ended."], "members": [{"member": "HF", "note": "1.1 per nm²; H partly bonded to the surface's Ta at 2.68 Å, hydrogen-bonded; its class is unchecked against measurements", "r²SCAN+rVV10": -0.48, "rev-vdW-DF2": -0.39, "vdW-DF2": -0.32}, {"member": "HCl", "note": "1.1 per nm²; hydrogen-bonded; the search also met a lower product of a reaction, at -0.56 eV in r²SCAN+rVV10; its class is unchecked against measurements; its own record has a doubt", "r²SCAN+rVV10": -0.4, "rev-vdW-DF2": -0.34, "vdW-DF2": -0.27}, {"member": "HBr", "note": "1.1 per nm²; hydrogen-bonded; the search also met a lower product of a reaction, at -0.80 eV in r²SCAN+rVV10; its class is unchecked against measurements", "r²SCAN+rVV10": -0.41, "rev-vdW-DF2": -0.35, "vdW-DF2": -0.27}], "agreement": {"margin": 0.05, "all methods": {"on_each_member's_sign": {"agree": 3, "disagree": 0}, "on_each_pair's_order": {"agree": 0, "disagree": 0, "too_close_to_tell": 3}}, "rev-vdW-DF2 against r²SCAN+rVV10": {"on_each_member's_sign": {"agree": 3, "disagree": 0}, "on_each_pair's_order": {"agree": 0, "disagree": 0, "too_close_to_tell": 3}, "mean_difference": 0.07, "mean_absolute_difference_as_percent_of_the_mean_size": 16.3, "mean_absolute_difference_in_changes_between_members_as_percent_of_their_mean_size": 37.5}, "vdW-DF2 against r²SCAN+rVV10": {"on_each_member's_sign": {"agree": 3, "disagree": 0}, "on_each_pair's_order": {"agree": 0, "disagree": 0, "too_close_to_tell": 3}, "mean_difference": 0.143, "mean_absolute_difference_as_percent_of_the_mean_size": 33.3, "mean_absolute_difference_in_changes_between_members_as_percent_of_their_mean_size": 37.5}}}]}